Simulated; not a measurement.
{"series": "The cleavage of fcc Cu on (1 1 1), with S on Cu sites", "what_changes": "the coverage", "about": "These values are gathered from the members' own records, and the series may have further members that aren't given here. A pair of members is compared in the methods that have both. The methods disagree on it if two put it in opposite orders, each by more than any stated margin, and it's otherwise too close to tell if one is within that margin. Signs are counted likewise. A percentage is null where the mean size is within the margin. Agreement between methods doesn't show that they're right.", "quantities": [{"quantity": "the change in the relaxed work of separation, in eV for each guest", "methods_and_checks": ["The work of separation is the energy to part the crystal at a cut, per unit area, and so is the sum of the two new faces' energies. The rigid one moves the two sides apart with no atom relaxed, and the traction is its slope with the opening. The relaxed work's change for each guest is the guest's energy on the new face less that in the crystal, which is the segregation energy in Rice and Wang's theory of embrittlement. A negative one weakens the crystal. The number of guests is fixed, as in a fast fracture, and every cell is neutral. r²SCAN relaxed a member in VASP 6.6.1 (a patched build), and any other functional is a single point on its structures, strained to its own lattice but for HSE06 and r²SCAN+rVV10. On the cases calculated so far, the main method missed its check against published measurements, most of them taken from abstracts or at second hand: against solutes' measured enthalpies of segregation to elements' surfaces, the sign was right in 63 of 69. The size was off by 85% (0.33 eV) at the median of 30, and typically 1.7 times the measured one, and the order was right in 87% of the pairs whose measurements differ by over 30%."], "members": [{"member": "2.01 per nm²", "r2SCAN": -1.61, "PBEsol": -1.43, "RPBE": -1.3, "r2SCAN+rVV10": -1.61}, {"member": "4.52 per nm²", "r2SCAN": -1.5, "PBEsol": -1.33, "RPBE": -1.21, "r2SCAN+rVV10": -1.51}, {"member": "6.03 per nm²", "r2SCAN": -1.64, "PBEsol": -1.34, "RPBE": -1.34, "r2SCAN+rVV10": -1.62}, {"member": "9.04 per nm²", "r2SCAN": -1.33, "PBEsol": -1.24, "RPBE": -1.11, "r2SCAN+rVV10": -1.36}, {"member": "18.09 per nm²", "r2SCAN": -0.65, "PBEsol": -0.66, "RPBE": -0.58, "r2SCAN+rVV10": -0.67}], "agreement": {"margin": 0.03, "all methods": {"on_each_member's_sign": {"agree": 5, "disagree": 0}, "on_each_pair's_order": {"agree": 8, "disagree": 1, "too_close_to_tell": 1}}, "PBEsol against r2SCAN": {"on_each_member's_sign": {"agree": 5, "disagree": 0}, "on_each_pair's_order": {"agree": 8, "disagree": 0, "too_close_to_tell": 2}, "mean_difference": 0.146, "mean_absolute_difference_as_percent_of_the_mean_size": 11.1, "mean_absolute_difference_in_changes_between_members_as_percent_of_their_mean_size": 31.4}, "RPBE against r2SCAN": {"on_each_member's_sign": {"agree": 5, "disagree": 0}, "on_each_pair's_order": {"agree": 9, "disagree": 0, "too_close_to_tell": 1}, "mean_difference": 0.238, "mean_absolute_difference_as_percent_of_the_mean_size": 17.7, "mean_absolute_difference_in_changes_between_members_as_percent_of_their_mean_size": 24.8}, "r2SCAN+rVV10 against r2SCAN": {"on_each_member's_sign": {"agree": 5, "disagree": 0}, "on_each_pair's_order": {"agree": 9, "disagree": 0, "too_close_to_tell": 1}, "mean_difference": -0.008, "mean_absolute_difference_as_percent_of_the_mean_size": 1.2, "mean_absolute_difference_in_changes_between_members_as_percent_of_their_mean_size": 5.3}}}, {"quantity": "the change in the peak of the rigid traction, in per cent", "methods_and_checks": ["The work of separation is the energy to part the crystal at a cut, per unit area, and so is the sum of the two new faces' energies. The rigid one moves the two sides apart with no atom relaxed, and the traction is its slope with the opening. The relaxed work's change for each guest is the guest's energy on the new face less that in the crystal, which is the segregation energy in Rice and Wang's theory of embrittlement. A negative one weakens the crystal. The number of guests is fixed, as in a fast fracture, and every cell is neutral. r²SCAN relaxed a member in VASP 6.6.1 (a patched build), and any other functional is a single point on its structures, strained to its own lattice but for HSE06 and r²SCAN+rVV10. On the cases calculated so far, the main method missed its check against published measurements, most of them taken from abstracts or at second hand: against solutes' measured enthalpies of segregation to elements' surfaces, the sign was right in 63 of 69. The size was off by 85% (0.33 eV) at the median of 30, and typically 1.7 times the measured one, and the order was right in 87% of the pairs whose measurements differ by over 30%."], "members": [{"member": "2.01 per nm²", "r2SCAN": -15.9, "PBEsol": -12.9, "RPBE": -14.6, "r2SCAN+rVV10": -14.7}, {"member": "4.52 per nm²", "r2SCAN": -32.2, "PBEsol": -26.2, "RPBE": -29.9, "r2SCAN+rVV10": -29.9}, {"member": "6.03 per nm²", "r2SCAN": -46.4, "PBEsol": -37.5, "RPBE": -42.9, "r2SCAN+rVV10": -43.3}, {"member": "9.04 per nm²", "r2SCAN": -58.9, "PBEsol": -49.0, "RPBE": -57.2, "r2SCAN+rVV10": -55.1}, {"member": "18.09 per nm²", "r2SCAN": -50.6, "PBEsol": -45.9, "RPBE": -53.3, "r2SCAN+rVV10": -47.5}], "agreement": {"margin": 1.0, "all methods": {"on_each_member's_sign": {"agree": 5, "disagree": 0}, "on_each_pair's_order": {"agree": 10, "disagree": 0}}, "PBEsol against r2SCAN": {"on_each_member's_sign": {"agree": 5, "disagree": 0}, "on_each_pair's_order": {"agree": 10, "disagree": 0}, "mean_difference": 6.5, "mean_absolute_difference_as_percent_of_the_mean_size": 15.9, "mean_absolute_difference_in_changes_between_members_as_percent_of_their_mean_size": 17.2}, "RPBE against r2SCAN": {"on_each_member's_sign": {"agree": 5, "disagree": 0}, "on_each_pair's_order": {"agree": 10, "disagree": 0}, "mean_difference": 1.22, "mean_absolute_difference_as_percent_of_the_mean_size": 5.6, "mean_absolute_difference_in_changes_between_members_as_percent_of_their_mean_size": 12.8}, "r2SCAN+rVV10 against r2SCAN": {"on_each_member's_sign": {"agree": 5, "disagree": 0}, "on_each_pair's_order": {"agree": 10, "disagree": 0}, "mean_difference": 2.7, "mean_absolute_difference_as_percent_of_the_mean_size": 6.6, "mean_absolute_difference_in_changes_between_members_as_percent_of_their_mean_size": 5.7}}}]}